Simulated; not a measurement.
{"formula": "SrSc4", "space_group": "I4/mmm", "property": "Bader charges", "method": {"name": "r²SCAN, with Bader's analysis of the density", "program": "our DFT code", "known_error": "In our tests on over 100 crystals, our DFT code's and VASP's mean charges of an element differed by 0.01 e in the median, and by about 0.3 e at most, in perchlorates, where our DFT code's match a calculation with all the electrons."}, "notes": ["A Bader charge is not an oxidation state: in a salt it's usually smaller, and in an alloy it also counts how the atoms share the space.", "Our own script averages the atoms' charges, and gives any maximum of the density on a bond between two like atoms of a non-metal or metalloid to those atoms.", "Electrons between the atoms, as in an electride, count as an atom's unless the density has a maximum there.", "The remaining notes are on the crystal's structure and ground state.", "r²SCAN can give a metal moments that are too large, or that the real one lacks, and can choose the wrong order."], "caution": "Some of these results are doubtful; see the notes after them.", "values": {"mean_charges_e": {"Sr": 0.91, "Sc": null}, "mean_basin_volumes_Å3": {"Sc": 28.7, "Sr": 26.4}, "electrons_outside_the_atoms_per_formula_unit": null}, "structure": {"cell": {"a": 3.534, "c": 23.735}, "sites": [["Sc", "4e", 0, 0, 0.2081], ["Sc", "4e", 0, 0, 0.3747], ["Sr", "2a", 0, 0, 0]], "relaxed_in": "r²SCAN", "starting_structure": "a guess, made by putting other elements into a known structure and scaling its cell"}, "ground_state": {"method": "r²SCAN", "program": "our DFT code", "energy_above_hull_meV_per_atom": 170, "magnetic_order": "antiferromagnetic"}, "notes_on_the_results": {"notes": ["The density has maxima away from the nuclei, whose 0.78 electrons per formula unit belong to no atom.", "Some are so faint that a small change of the density could remove them. Sc has −0.03 e with them and about −0.23 without, so its charge is not settled.", "The basins leave out 5% of the cell, where the density is under 0.001 electrons per bohr³ or belongs to no atom.", "The remaining notes are on the crystal's structure and ground state.", "The crystal's relaxation moved far from the starting structure."]}, "run_times": {"this_property": ["Our DFT code, r²SCAN single point with Bader charges (10 atoms, 288 k-points, spin-polarised): 42 s on 16 vCPUs (AMD EPYC)."]}}